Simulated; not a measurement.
{"formula": "Fr6H5F", "space_group": "C2/m", "property": "orbital make-up of the electronic states", "method": {"name": "r²SCAN+rVV10, with Löwdin's projections of the states", "program": "our DFT code", "known_error": "In our tests on 61 crystals, our DFT code and VASP agreed within 0.05 eV on a centre and 1 point on a share nine times in ten, but another choice of orbitals often changes a share by 10 to 60% of itself, and typically moves a centre by 0.1 eV, or by 0.3 for an early metal's d and 0.7 for a metal's p."}, "notes": ["Our DFT code projects the states on free atoms' orbitals, made orthogonal by Löwdin's method, and our own script averages over energy, so counts and shares are approximate.", "A shell's centre is the mean energy of the middle 80% of its filled states, over all its element's atoms, and its marks are the means around their 10% and 90% points. Its count includes its share of the bonds, so a formally empty shell has one too.", "What a shell has below the lowest energy that is counted, as in the 2s bands of N, O and F, is left out, so its count can be short.", "Energies are from the valence-band top, and states are counted down to −12 eV. A shell may have gaps between its marks, so its centre is a mean and needn't be a level. Weight in a distant band can pull a mark far out, and the centre too.", "The shares of the highest filled and the lowest empty state are means over any states that are degenerate with them. Those within 0.3 eV can differ, since a flatter band nearby can outweigh that state.", "The values leave out spin–orbit coupling.", "The remaining notes are on the crystal's structure and ground state.", "Nearly all the compounds of Fr from which the hull is built are copies of like elements' compounds, so a missing competing phase is likelier than usual.", "The gap in r²SCAN+rVV10 is typically 20 to 30% too narrow, by our tests."], "caution": "Some of these results are doubtful; see the notes after them.", "values": {"filled_shells": {"H 1s": {"electrons_per_atom": 1.6, "centre_eV": -0.65, "lower_mark_eV": -2.0, "upper_mark_eV": -0.2}, "F 2p": {"electrons_per_atom": 5.8, "centre_eV": -3.42, "lower_mark_eV": -4.1, "upper_mark_eV": -3.4}}, "shares_within_0.3_eV_of_the_valence_band_top_percent": {"H 1s": 84, "the rest": 16}, "shares_within_0.3_eV_of_the_conduction_band_bottom_percent": {"H 1s": 3, "F 2p": 1, "the rest": 96}, "shares_of_the_highest_filled_state_percent": {"H 1s": 90, "the rest": 10}, "shares_of_the_lowest_empty_state_percent": {"F 2p": 1, "the rest": 98}}, "structure": {"cell": {"a": 7.759, "b": 13.446, "c": 7.769, "beta": 109.57}, "sites": [["Fr", "4i", 0.258, 0, 0.7438], ["Fr", "8j", 0.2435, 0.3378, 0.7447], ["H", "2a", 0, 0, 0], ["H", "4g", 0, 0.3307, 0], ["H", "4h", 0, 0.1655, 0.5], ["F", "2d", 0, 0.5, 0.5]], "relaxed_in": "r²SCAN+rVV10", "starting_structure": "a guess, made by putting other elements into another crystal's structure, with its cell estimated from like compounds, by learned potentials and a fit to DFT's volumes"}, "ground_state": {"method": "r²SCAN+rVV10", "program": "our DFT code", "energy_above_hull_meV_per_atom": 1, "magnetic_order": "none"}, "notes_on_the_results": {"notes": ["The rest of the states lies in shells that aren't named, such as most elements' outer s, or in no orbital, as between the atoms. At the conduction-band bottom it is so large that the named shells are a poor description. Most metals' empty p shells aren't projected on, so their neighbours' counts and shares take in part of that weight."]}, "run_times": {"this_property": ["Our DFT code, r²SCAN+rVV10 single point with density of states (12 atoms, 4×4×4 k-mesh, 648-point k-mesh for the density of states): 44 s on 16 vCPUs (Intel Xeon)."]}}